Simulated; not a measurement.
{"material": "amorphous La₄₉Si₃₉Al₁₂ oxynitride with 31% N", "family": "silicate, aluminate and oxynitride glasses", "design": {"Al": 12, "Mg": 0, "Sr": 0, "La": 49, "Y": 0, "Sc": 0, "Ta": 0, "Ti": 0, "nitrogen": 31}, "nominal_atomic_percent": {"La": 19.86, "Si": 15.8, "Al": 4.86, "O": 41.04, "N": 18.44}, "method": "One small cell of this glass, which a learned potential quenched from the melt. r²SCAN in the DFT code relaxed the atoms without spin, in a cell whose volume the potential had set, and HSE06 was run on the result. A gap lies between a cell's highest filled and lowest empty levels at Γ, so tail and defect states count. The formation energy is from the elements' crystals and O₂ and N₂ molecules, with no correction. The quench is many orders of magnitude faster than any real melt's, and the glass has no hydrogen or pores, so a deposited film may be denser or lighter. This composition may crystallise, unmix or lose nitrogen when it is really melted.", "check_against_measurements": "None of these values has been checked against measurements.", "atoms_in_the_cell": {"Al": 4, "La": 15, "N": 15, "O": 32, "Si": 13}, "shows_crystalline_order": false, "formation_energy_ev_per_atom": -2.71, "r2scan_gap_ev": 3.072, "hse06_gap_ev": 4.014, "relaxation": {"converged": true, "steps": 10, "energy_change_ev": -0.136, "largest_force_left_ev_per_angstrom": 0.043}, "structure_from_the_learned_potential": {"cubic_cell_side_angstrom": 10.466, "positions_angstrom": {"Al": [[4.919, 6.561, 5.277], [2.561, 8.243, 9.597], [1.865, 4.276, 2.62], [5.935, 4.502, 7.533]], "La": [[0.118, 9.503, 2.965], [2.839, 8.935, 6.353], [5.765, 7.58, 9.242], [8.806, 8.961, 6.272], [4.94, 0.161, 1.207], [2.63, 4.876, 7.344], [1.823, 1.797, 9.976], [8.475, 2.953, 1.863], [7.106, 6.519, 2.243], [8.758, 4.702, 5.782], [5.289, 3.503, 3.877], [4.795, 4.041, 0.112], [3.601, 7.017, 2.123], [7.816, 1.823, 8.472], [0.742, 1.839, 6.029]], "N": [[7.635, 8.68, 0.542], [9.893, 7.387, 1.606], [3.089, 6.607, 5.46], [2.464, 2.142, 7.711], [0.55, 4.643, 1.273], [4.475, 0.456, 6.608], [7.634, 4.587, 8.114], [1.354, 5.988, 3.274], [10.429, 5.415, 9.03], [5.393, 8.393, 5.645], [6.814, 10.344, 4.857], [8.498, 0.301, 2.496], [9.734, 8.137, 9.223], [7.656, 2.525, 4.131], [7.06, 1.04, 0.199]], "O": [[8.223, 6.132, 10.296], [5.253, 6.087, 3.607], [3.87, 3.179, 5.783], [1.488, 9.708, 9.432], [5.494, 8.723, 2.845], [0.774, 5.229, 5.791], [5.276, 6.409, 0.649], [2.318, 4.233, 9.733], [6.924, 9.854, 7.524], [2.006, 6.723, 10.465], [9.957, 0.094, 7.89], [3.826, 8.276, 8.347], [9.467, 0.327, 4.872], [5.372, 2.785, 7.833], [4.779, 5.437, 8.47], [1.727, 0.572, 1.93], [1.459, 7.383, 7.881], [7.718, 7.907, 4.206], [6.507, 4.061, 1.793], [9.419, 2.8, 6.817], [1.921, 0.283, 4.474], [3.896, 1.877, 0.128], [8.962, 3.364, 10.021], [3.702, 8.767, 0.457], [9.342, 6.824, 6.958], [0.762, 7.993, 4.973], [9.684, 0.002, 0.115], [9.089, 5.223, 3.117], [1.654, 2.748, 3.516], [3.512, 4.43, 2.085], [5.934, 5.219, 5.924], [4.017, 1.464, 3.077]], "Si": [[8.946, 7.641, 0.208], [1.192, 5.28, 10.286], [1.468, 6.463, 4.911], [8.089, 10.338, 0.866], [5.826, 10.017, 6.297], [8.772, 4.827, 9.309], [10.326, 9.728, 9.243], [10.404, 6.915, 8.193], [10.373, 5.912, 2.317], [4.033, 2.044, 6.999], [2.413, 1.28, 3.244], [8.034, 0.874, 4.089], [6.34, 8.808, 4.222]]}}, "structure_relaxed_by_dft": {"cubic_cell_side_angstrom": 10.466, "positions_angstrom": {"Al": [[4.946, 6.576, 5.308], [2.528, 8.222, 9.596], [1.867, 4.269, 2.626], [5.944, 4.511, 7.553]], "La": [[0.123, 9.521, 2.963], [2.856, 8.966, 6.333], [5.684, 7.626, 9.333], [8.784, 8.935, 6.222], [4.899, 0.176, 1.25], [2.618, 4.873, 7.352], [1.79, 1.808, 9.964], [8.519, 2.963, 1.888], [7.134, 6.482, 2.266], [8.775, 4.641, 5.793], [5.308, 3.5, 3.919], [4.804, 4.02, 0.145], [3.628, 7.004, 2.155], [7.761, 1.842, 8.521], [0.759, 1.768, 6.042]], "N": [[7.621, 8.693, 0.535], [9.853, 7.363, 1.616], [3.105, 6.649, 5.449], [2.473, 2.116, 7.725], [0.555, 4.627, 1.279], [4.483, 0.488, 6.535], [7.647, 4.52, 8.116], [1.36, 5.984, 3.28], [10.415, 5.422, 9.042], [5.445, 8.406, 5.665], [6.813, 10.356, 4.788], [8.535, 0.326, 2.442], [9.693, 8.136, 9.218], [7.704, 2.535, 4.161], [6.973, 1.054, 0.222]], "O": [[8.192, 6.118, 10.293], [5.291, 6.083, 3.644], [3.845, 3.217, 5.825], [1.46, 9.688, 9.564], [5.457, 8.726, 2.845], [0.799, 5.245, 5.802], [5.29, 6.359, 0.693], [2.314, 4.234, 9.725], [6.973, 9.993, 7.472], [2.0, 6.711, 0.017], [10.146, 10.435, 7.747], [3.786, 8.301, 8.337], [9.473, 0.301, 4.831], [5.386, 2.788, 7.832], [4.782, 5.435, 8.485], [1.738, 0.584, 1.908], [1.435, 7.405, 7.903], [7.714, 7.919, 4.15], [6.516, 4.04, 1.837], [9.472, 2.79, 6.839], [1.932, 0.263, 4.443], [3.847, 1.868, 0.13], [8.96, 3.37, 10.044], [3.758, 8.706, 0.42], [9.329, 6.8, 6.958], [0.753, 7.996, 4.985], [9.56, 0.113, 10.372], [9.113, 5.195, 3.14], [1.622, 2.739, 3.513], [3.519, 4.444, 2.119], [5.951, 5.207, 5.939], [4.003, 1.498, 3.102]], "Si": [[8.919, 7.633, 0.211], [1.19, 5.275, 10.298], [1.474, 6.483, 4.915], [8.054, 10.36, 0.814], [5.855, 10.074, 6.259], [8.769, 4.818, 9.324], [10.337, 9.709, 9.193], [10.385, 6.915, 8.191], [10.376, 5.902, 2.326], [4.04, 2.049, 7.007], [2.402, 1.287, 3.233], [8.059, 0.881, 4.059], [6.335, 8.811, 4.199]]}}, "run_times": ["a learned potential's quench at 7 K/ps in LAMMPS, 4 melts to a run, 4 runs (400 to 402 atoms): 2,794 to 3,921 s each on 4 vCPUs (AMD EPYC, Intel Xeon).", "a learned potential's quench of 6 small cells in LAMMPS (79 atoms): 232 s on 4 vCPUs (AMD EPYC).", "r²SCAN relaxation, 6 runs (79 atoms): 39 to 70 s each on 16 vCPUs (AMD EPYC, Intel Xeon).", "r²SCAN single point, 6 runs (79 atoms): 7 to 19 s each on 16 vCPUs (AMD EPYC, Intel Xeon).", "HSE06 single point, 6 runs (79 atoms): 16 to 37 s each on 16 vCPUs (AMD EPYC, Intel Xeon)."]}